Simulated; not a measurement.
{"reaction": "Al(C2H5)I2 + HI → AlI3 + C2H6", "what": "Protolysis in the gas: the I of HI takes the place of C2H5 on Al, and that leaves with its H.", "about": "One reaction of two uncharged molecules in the gas. The first is a precursor for atomic layer or chemical vapour deposition, a fragment of one or the product of its earlier exchanges, and the other a co-reactant, etchant, by-product or radical that it may meet. Such reactions run where doses overlap, and are only analogues of those on a surface. The reaction was listed by rule, so the same pair may react faster in another way, and its molecules may never have been made. Each is taken as a monomer, though some, such as BH3 and many of Al's, dimerise. Formulas show which atoms are joined, and no multiple bonds.", "method": {"program": "PySCF 2.15.1, in Gaussian basis sets with density fitting. Elements beyond Kr have scalar-relativistic core potentials, and lighter ones no relativity.", "search": "The learned potential OrbMol-v2 searched each molecule's shapes, conformers and spins. It sought the path from random guesses with the bonds half made, and by drawing the free molecules together, and followed each saddle down on both sides. Isomers of one complex are taken to interconvert freely.", "structures": "The lowest few forms of each molecule and the lowest path's saddles were relaxed in ωB97X-D3(BJ), in def2-TZVP with def2-SVP on C and H. So were that path's intermediates, and the reactants' complex and the deepest one where the potential binds them by over 34 kJ/mol, in one whole spin. That functional also gave the harmonic vibrations (by finite differences), the dipoles, the Mayer bond orders and the Hirshfeld charges, whose free atoms are spherical, spin-restricted Hartree–Fock ones.", "energies": "Single points on those structures in def2-TZVPD, with no counterpoise correction. ωB97M-V is the main method, and each molecule has the spin that is lowest in it. Open shells are unrestricted, and so is a singlet saddle, pair's complex or molecule with a partly filled d shell, where ωB97X-D3(BJ) finds that lower. Those states were tested for stability only in that functional, from which the others start. The d⁰ molecules of Cr, Ru and Os were tested too, unless a doubt says otherwise, but are taken as open shells only where all four functionals prefer that by 8 kJ/mol or more, since exact exchange favours it. Other singlet molecules are restricted and untested. r²SCAN has no exact exchange, and usually puts barriers too low. Spin–orbit coupling is left out, but for the levels of free O, OH and halogen atoms, which are from separate first-order PBE0 runs in our DFT code.", "CCSD(T)": "On restricted Hartree–Fock orbitals with a frozen core, in def2-TZVPP, plus MP2's change on going to def2-QZVPP. It isn't extrapolated to a complete basis. Transition metals' outer s and p shells, and the d shells of Ga to Br and In to I, are correlated in these valence bases with no counterpoise correction, which overbinds their saddles and complexes (by up to 26 kJ/mol, or 39%, in a few tests in MP2).", "thermal_terms": "Ideal gases at 1 bar, of rigid rotors with unscaled harmonic vibrations, each in one conformer. The entropy of modes under about 100 cm⁻¹ is damped by Grimme's formula. All the methods share these terms.", "rates": "Transition-state theory from the free reactants over each saddle, with Eckart's tunnelling. That is in series with their meeting, as hard spheres 5 Å across, and with the products' parting, by detailed balance with such a meeting (or for a single product, with its falling apart at kT/h). They're forward rates, in the limit of high pressure, with any complex in a steady state. An error of 10 kJ/mol changes one eightfold at 300 °C. The shared entropies' error can be tenfold too, and isn't in the spread."}, "known_errors": ["Against measurements on small molecules, ωB97M-V missed three of our five marks. Its reaction enthalpies are off by 7 kJ/mol on average (8%) in 27 cases with no transition metal, which passed, and by 20 (24%) in 14 with one, which missed. Its 16 rates of abstraction are off threefold on average, which passed. Its 12 other rates are off twentyfold, and their changes between like cases by 106%, which missed. The worst are its only two of transition metals: Ti(NMe2)4 with NH3 is ten million times too slow, for no known reason, and Fe(CO)4 with H2, which changes spin, 20,000 times too fast. Its 20 activation energies are off by 7 kJ/mol (42%), which missed. In that order CCSD(T), which lacks that Ti case, is off by 6%, 16%, elevenfold, eightfold and 21%. Four more cases have no calculated rate. Nearly all the rates are of silanes and germanes, and none is of Mo, W, Ru, Rh or Ir, nor of an exchange between centres, a silylation, an addition to an oxo or a transfer of O.", "In 47 random cases with a rate, most of them small, a separate search from other random starts gave one over ten times higher in 1 (2%), by 300,000 times, and over ten times lower in 2.", "DFT refines only the potential's lowest saddle for a stage, unless that fails. "], "molecules": {"Al(C2H5)I2": {"spin": "singlet", "reacting_bonds": ["Al–C 1.94 Å, order 1.09"], "charges_e": ["Al +0.43"], "dipole_D": 1.84, "symmetry_number": 1}, "HI": {"spin": "singlet", "reacting_bonds": ["H–I 1.61 Å, order 0.99"], "dipole_D": 0.51, "symmetry_number": 1}, "AlI3": {"spin": "singlet", "reacting_bonds": ["Al–I 2.43 Å, order 1.29"], "charges_e": ["Al +0.35"], "dipole_D": 0.01, "symmetry_number": 6}, "C2H6": {"spin": "singlet", "reacting_bonds": ["H–C 1.10 Å, order 0.98"], "dipole_D": 0.0, "symmetry_number": 6}}, "reaction_enthalpy_at_298_K_kJ_mol": {"ωB97M-V": -133.1, "PW6B95-D3(BJ)": -141.7, "PBE0-D3(BJ)": -138.7, "r²SCAN-D4": -139.1, "CCSD(T)": -138.5, "range": "8.6 kJ/mol, 6% of their mean size", "signs": "agree"}, "of_which_zero_point_kJ_mol": 14.4, "reaction_entropy_at_298_K_J_mol_K": -15.5, "ωB97M-V_reaction_free_energy_at_1_bar_kJ_mol": {"100 °C": -127.5, "200 °C": -126.0, "300 °C": -124.3, "400 °C": -122.4}, "paths": [{"whole_spin": "singlet", "tries": 192, "path": "The lowest found. A lower one may exist.", "stages": [{"saddle_between": "the reactants' complex and the products' complex, by descents in DFT", "imaginary_mode_cm-1": "732i", "enthalpy_over_the_free_reactants_at_298_K_kJ_mol": {"ωB97M-V": 20.6, "PW6B95-D3(BJ)": 9.2, "PBE0-D3(BJ)": -1.5, "r²SCAN-D4": -1.1, "CCSD(T)": 16.0, "range": "22.1 kJ/mol, 228% of their mean size", "signs": "too near zero to tell"}, "of_which_zero_point_kJ_mol": 0.8, "entropy_at_298_K_J_mol_K": -154.0, "parting": ["Al–C 2.01 Å, order 0.88", "H–I 1.75 Å, order 0.66"], "forming": ["Al–I 2.76 Å, order 0.53", "H–C 1.71 Å, order 0.14"], "other_bonds_between_the_two": ["Al–H 1.91 Å, order 0.14"], "charge_on_the_first_reactants_atoms_e": -0.11, "structure_Å": "Al 0.00 0.00 0.00; C -0.63 1.81 0.62; H -1.54 1.86 1.24; H 0.19 1.86 1.37; C -0.52 2.99 -0.35; H 0.43 2.98 -0.89; H -0.61 3.96 0.17; H -1.32 2.96 -1.11; I 1.83 0.07 -1.63; I -0.05 -1.72 1.74; I -2.33 -0.34 -1.43; H -1.68 0.84 -0.32"}]}], "rates": {"°C": [100, 200, 300, 400], "log10_rate_constant_cm3_per_molecule_and_s": {"ωB97M-V": [-17.3, -16.6, -16.1, -15.7], "PW6B95-D3(BJ)": [-15.7, -15.3, -15.0, -14.8], "PBE0-D3(BJ)": [-14.3, -14.2, -14.1, -14.1], "r²SCAN-D4": [-14.3, -14.2, -14.2, -14.1], "CCSD(T)": [-16.6, -16.1, -15.7, -15.4], "range": [3.0, 2.4, 2.0, 1.6]}, "ωB97M-V_log10_chance_per_collision": [-7.6, -7.0, -6.5, -6.2], "ωB97M-V_limited_at_300_°C_by": "a saddle", "ωB97M-V_tunnelling_factor_at_the_highest_saddle": [1.4, 1.2, 1.2, 1.1]}, "run_times": ["search over shapes, conformers and spins, with the learned potential OrbMol-v2, 4 runs (2 to 10 atoms): 7 to 28 s each on 4 vCPUs (AMD EPYC, Intel Xeon).", "ωB97X-D3(BJ) relaxations and vibrations, and single points in four functionals, in PySCF, 2 runs (4 to 10 atoms): 127 to 251 s each on 8 vCPUs (AMD EPYC).", "ωB97X-D3(BJ) relaxations and vibrations, and single points in four functionals, in PySCF, 2 runs (2 to 8 atoms): 11 to 34 s each on 4 vCPUs (AMD EPYC).", "search for a reaction's path, with the learned potential OrbMol-v2, 2 runs (12 atoms): 252 to 395 s each on 16 vCPUs (AMD EPYC).", "ωB97X-D3(BJ) saddle search and vibrations, and single points in four functionals, in PySCF (12 atoms): 1,404 s on 8 vCPUs (AMD EPYC).", "CCSD(T) in a triple-zeta basis, and MP2 in that and a quadruple-zeta one, in PySCF (12 atoms): 2,265 s on 32 vCPUs (AMD EPYC).", "CCSD(T) in a triple-zeta basis, and MP2 in that and a quadruple-zeta one, in PySCF (10 atoms): 590 s on 16 vCPUs (AMD EPYC).", "CCSD(T) in a triple-zeta basis, and MP2 in that and a quadruple-zeta one, in PySCF, 2 runs (2 to 8 atoms): 5 to 32 s each on 4 vCPUs (AMD EPYC, Intel Xeon).", "CCSD(T) in a triple-zeta basis, and MP2 in that and a quadruple-zeta one, in PySCF (4 atoms): 289 s on 8 vCPUs (AMD EPYC)."]}